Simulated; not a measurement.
{"series": "Adsorption of the compounds MH3 on bare monoclinic ZrO₂(-111)", "what_changes": "the central atom M", "about": "These values are gathered from the members' own records, and the series may have further members that aren't given here. A pair of members is compared in the methods that have both. The methods disagree on it if two put it in opposite orders, each by more than any stated margin, and it's otherwise too close to tell if one is within that margin. Signs are counted likewise. A percentage is null where the mean size is within the margin. Agreement between methods doesn't show that they're right.", "quantities": [{"quantity": "adsorption energy, in eV", "methods_and_checks": ["Plane-wave PAW DFT, with one adsorbate in a periodic slab's cell. A learned potential proposed the poses, r²SCAN+rVV10 relaxed the best, and the other functionals took its lowest structure, which they relaxed again on metals and left as it was elsewhere, so another form may be lower in them. Each value is for the lowest structure found in which the adsorbate stays whole, counted from the clean slab and the free adsorbate, and is negative for binding. A member that reacted in every start, or in effect in its lowest structure, is missing. Reactions weren't searched for and no barrier was calculated, so a member with no remark on a lower product may be only metastable too. Members can also differ in their cell, as each one's coverage shows, and unlike surfaces in their slab's thickness and in how fully they're ended."], "members": [{"member": "BH3", "note": "0.8 per nm²; B bonded to the surface's O at 1.48 Å; counted from the monomer, though its vapour can be largely dimers; its class is unchecked against measurements", "r²SCAN+rVV10": -2.4, "rev-vdW-DF2": -2.21, "RPBE-D3": -2.07, "HSE06-D3": -2.54, "ωB97M-V": -2.3}, {"member": "PH3", "note": "0.8 per nm²; P bonded to the surface's Zr at 2.88 Å; its class is unchecked against measurements", "r²SCAN+rVV10": -0.7, "rev-vdW-DF2": -0.63, "RPBE-D3": -0.59, "HSE06-D3": -0.82, "ωB97M-V": -0.71}, {"member": "AsH3", "note": "0.8 per nm²; As bonded to the surface's Zr at 3.02 Å; its class is unchecked against measurements", "r²SCAN+rVV10": -0.59, "rev-vdW-DF2": -0.5, "RPBE-D3": -0.52, "HSE06-D3": -0.73, "ωB97M-V": -0.63}], "agreement": {"margin": 0.05, "all methods": {"on_each_member's_sign": {"agree": 3, "disagree": 0}, "on_each_pair's_order": {"agree": 3, "disagree": 0}}, "rev-vdW-DF2 against r²SCAN+rVV10": {"on_each_member's_sign": {"agree": 3, "disagree": 0}, "on_each_pair's_order": {"agree": 3, "disagree": 0}, "mean_difference": 0.117, "mean_absolute_difference_as_percent_of_the_mean_size": 9.5, "mean_absolute_difference_in_changes_between_members_as_percent_of_their_mean_size": 6.6}, "RPBE-D3 against r²SCAN+rVV10": {"on_each_member's_sign": {"agree": 3, "disagree": 0}, "on_each_pair's_order": {"agree": 3, "disagree": 0}, "mean_difference": 0.17, "mean_absolute_difference_as_percent_of_the_mean_size": 13.8, "mean_absolute_difference_in_changes_between_members_as_percent_of_their_mean_size": 14.4}, "HSE06-D3 against r²SCAN+rVV10": {"on_each_member's_sign": {"agree": 3, "disagree": 0}, "on_each_pair's_order": {"agree": 3, "disagree": 0}, "mean_difference": -0.133, "mean_absolute_difference_as_percent_of_the_mean_size": 10.8, "mean_absolute_difference_in_changes_between_members_as_percent_of_their_mean_size": 1.1}, "ωB97M-V against r²SCAN+rVV10": {"on_each_member's_sign": {"agree": 3, "disagree": 0}, "on_each_pair's_order": {"agree": 3, "disagree": 0}, "mean_difference": 0.0167, "mean_absolute_difference_as_percent_of_the_mean_size": 4.1, "mean_absolute_difference_in_changes_between_members_as_percent_of_their_mean_size": 7.7}}}]}